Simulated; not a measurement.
{"formula": "KEu2Cl6", "space_group": "P-31m", "property": "band gap", "method": {"name": "HSE06, without phonons or spin–orbit coupling", "program": "dft", "known_error": "In our tests HSE06 and r²SCAN disagreed on which magnets are half-metals, as on Co₂MnSi and Co₂FeSi, and we have no test of one spin's gap against measurement."}, "notes": ["HSE06 exaggerates a metal's splitting of the spins, and can make a half-metal of one that really has no such gap, or no moments.", "The calculation keeps the crystal's symmetry, so it could miss a gap that needs orbitals or charges to order, or atoms to pair.", "The remaining notes are on the crystal's structure and ground state.", "r²SCAN can make the volume of a compound of divalent Eu 5% too small."], "caution": "The crystal's structure or ground state is in some doubt; see the notes after the results.", "structure": {"cell": {"a": 7.271, "c": 6.292}, "sites": [["K", "1a", 0, 0, 0], ["Eu", "2d", "1/3", "2/3", 0.5], ["Cl", "6k", 0.3629, 0, 0.2605]], "relaxed_in": "r²SCAN+rVV10", "starting_structure": "a guess, made by putting other elements into another crystal's structure, and relaxing or resizing it with learned potentials"}, "values": {"band_gap_eV": 0.0, "gap_of_one_spin_eV": 7.09}, "ground_state": {"method": "r²SCAN+rVV10", "program": "dft", "energy_above_hull_meV_per_atom": 37, "band_gap_eV": 0.0, "magnetic_order": "ferromagnetic", "kind_of_order_is_decided_in_this_method": false}, "notes_on_the_results": {"notes": ["The bands touch, cross or nearly do, so any gap is under 0.05 eV.", "The band edges aren't followed once the gap has closed, so how far the bands overlap or have crossed is unknown.", "It is a half-metal in HSE06: the minority spin has a gap of 7.09 eV, with the Fermi level about 2.8 eV above the gap's lower edge.", "In r²SCAN+rVV10 it is a half-metal too.", "The remaining notes are on the crystal's structure and ground state.", "The magnetic order is undecided, since the lowest states are too close to rank with confidence.", "r²SCAN puts europium's filled 4f states too high, which often closes a gap, and then makes its magnetic order unreliable. In that functional the crystal's electrons nearly fill whole bands, so the real one may well be a semiconductor.", "r²SCAN+rVV10 can choose the wrong magnetic order in a metal."]}, "run_times": {"this_property": ["HSE06 single point with band energies (9 atoms, 80 k-points, bands at 8 k-points, spin-polarised): 7.1 min on 16 vCPUs (Intel Xeon).", "HSE06 single point with band energies (9 atoms, 80 k-points, bands at 8 k-points, spin-polarised): 3.0 min on 32 vCPUs (Intel Xeon).", "PBEsol+U single point (9 atoms, 12 k-points, spin-polarised): 5 s on 4 vCPUs (AMD EPYC).", "PBEsol+U search for the lowest filling of the orbitals (9 atoms, 12 k-points, spin-polarised, light settings): 88 s on 4 vCPUs (Intel Xeon).", "PBEsol+U single point (9 atoms, 12 k-points, spin-polarised): 4 s on 4 vCPUs (AMD EPYC).", "Together these used 3.6 vCPU-hours."]}}